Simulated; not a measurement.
{"material": "amorphous Si₉₃Ti₇ oxynitride with 28% N", "family": "silicate, aluminate and oxynitride glasses", "design": {"Al": 0, "Mg": 0, "Sr": 0, "La": 0, "Y": 0, "Sc": 0, "Ta": 0, "Ti": 7, "nitrogen": 28}, "nominal_atomic_percent": {"Si": 33.76, "Ti": 2.54, "O": 45.86, "N": 17.83}, "method": "One small cell of this glass, which a learned potential quenched from the melt. r²SCAN in the DFT code relaxed the atoms without spin, in a cell whose volume the potential had set, and HSE06 was run on the result. A gap lies between a cell's highest filled and lowest empty levels at Γ, so tail and defect states count. The formation energy is from the elements' crystals and O₂ and N₂ molecules, with no correction. The quench is many orders of magnitude faster than any real melt's, and the glass has no hydrogen or pores, so a deposited film may be denser or lighter. This composition may crystallise, unmix or lose nitrogen when it is really melted.", "check_against_measurements": "None of these values has been checked against measurements.", "atoms_in_the_cell": {"N": 14, "O": 37, "Si": 27, "Ti": 2}, "shows_crystalline_order": false, "formation_energy_ev_per_atom": -2.3, "r2scan_gap_ev": 1.886, "hse06_gap_ev": 2.938, "relaxation": {"converged": true, "steps": 7, "energy_change_ev": -0.15, "largest_force_left_ev_per_angstrom": 0.023}, "structure_from_the_learned_potential": {"cubic_cell_side_angstrom": 10.217, "positions_angstrom": {"N": [[9.009, 9.896, 4.585], [9.68, 7.627, 3.773], [6.911, 1.865, 5.525], [7.011, 4.074, 0.697], [4.581, 10.019, 9.716], [3.075, 4.854, 7.763], [0.942, 3.284, 2.277], [2.241, 9.338, 8.091], [5.19, 3.535, 5.953], [7.661, 5.572, 3.002], [9.798, 4.971, 4.469], [6.089, 7.927, 3.939], [8.29, 6.953, 6.052], [0.103, 4.363, 7.162]], "O": [[2.087, 1.177, 3.329], [5.597, 5.508, 9.173], [6.072, 6.668, 1.316], [0.298, 2.552, 4.978], [7.133, 8.993, 9.736], [2.677, 7.033, 3.978], [1.139, 6.694, 8.141], [1.109, 1.797, 7.435], [10.196, 5.714, 1.868], [8.027, 6.566, 9.819], [0.045, 0.752, 1.839], [3.802, 7.346, 9.009], [9.765, 8.53, 9.023], [7.801, 4.323, 6.429], [4.025, 8.085, 1.998], [6.901, 1.298, 0.159], [3.046, 4.672, 4.871], [4.898, 5.598, 3.371], [3.36, 1.54, 8.306], [4.512, 1.618, 4.082], [7.326, 9.532, 6.384], [1.289, 4.71, 9.927], [2.464, 1.447, 0.692], [2.779, 0.604, 5.856], [1.415, 8.884, 2.449], [3.762, 9.469, 3.834], [6.641, 2.938, 8.337], [0.259, 8.538, 6.442], [5.002, 8.698, 7.197], [8.906, 8.522, 1.321], [4.843, 6.093, 6.68], [8.668, 3.059, 2.918], [8.979, 1.582, 6.79], [2.616, 5.256, 2.079], [4.738, 2.576, 0.023], [5.933, 9.88, 1.883], [6.149, 3.254, 3.192]], "Si": [[3.961, 8.888, 8.476], [6.153, 10.064, 0.24], [6.217, 6.466, 2.961], [8.51, 8.143, 10.017], [0.025, 2.642, 6.61], [3.734, 1.34, 9.867], [3.211, 0.762, 4.344], [1.366, 5.078, 8.261], [10.076, 3.441, 3.681], [6.345, 2.765, 9.945], [9.329, 6.09, 3.238], [1.38, 1.647, 1.929], [9.298, 8.262, 5.305], [8.114, 0.637, 5.718], [2.743, 8.286, 2.99], [4.319, 5.996, 8.294], [7.402, 3.943, 2.416], [0.799, 8.272, 7.965], [3.968, 4.686, 6.233], [1.206, 4.74, 1.376], [5.167, 8.9, 2.887], [5.688, 2.575, 4.581], [6.709, 3.156, 6.733], [6.712, 5.725, 0.14], [9.076, 5.284, 6.064], [3.297, 5.579, 3.524], [2.293, 0.724, 7.406]], "Ti": [[9.784, 9.336, 2.725], [6.43, 7.981, 6.061]]}}, "structure_relaxed_by_dft": {"cubic_cell_side_angstrom": 10.217, "positions_angstrom": {"N": [[9.0, 9.887, 4.614], [9.723, 7.633, 3.76], [6.939, 1.893, 5.498], [6.995, 4.076, 0.699], [4.574, 10.018, 9.714], [3.08, 4.859, 7.764], [0.941, 3.278, 2.298], [2.245, 9.322, 8.089], [5.199, 3.55, 5.938], [7.667, 5.582, 2.987], [9.801, 4.987, 4.477], [6.085, 7.946, 3.925], [8.29, 6.973, 6.022], [0.111, 4.334, 7.178]], "O": [[2.126, 1.196, 3.355], [5.609, 5.519, 9.179], [6.076, 6.692, 1.32], [0.204, 2.525, 4.989], [7.133, 8.991, 9.715], [2.655, 7.039, 3.949], [1.129, 6.669, 8.151], [1.083, 1.745, 7.418], [10.203, 5.699, 1.869], [8.034, 6.563, 9.832], [0.047, 0.758, 1.914], [3.79, 7.327, 9.033], [9.756, 8.511, 9.001], [7.805, 4.328, 6.431], [4.004, 8.091, 1.961], [6.906, 1.298, 0.141], [3.055, 4.715, 4.884], [4.905, 5.626, 3.384], [3.337, 1.556, 8.312], [4.575, 1.558, 4.08], [7.26, 9.574, 6.385], [1.308, 4.686, 9.939], [2.448, 1.438, 0.701], [2.826, 0.614, 5.87], [1.416, 8.91, 2.404], [3.754, 9.455, 3.81], [6.6, 2.935, 8.327], [0.283, 8.524, 6.439], [4.987, 8.662, 7.213], [8.893, 8.53, 1.308], [4.889, 6.08, 6.707], [8.656, 3.078, 2.928], [8.941, 1.58, 6.849], [2.628, 5.24, 2.081], [4.726, 2.567, 0.021], [5.951, 9.86, 1.866], [6.131, 3.267, 3.178]], "Si": [[3.951, 8.864, 8.49], [6.157, 10.062, 0.221], [6.228, 6.487, 2.961], [8.511, 8.139, 10.001], [10.212, 2.618, 6.627], [3.716, 1.342, 9.871], [3.25, 0.749, 4.352], [1.369, 5.052, 8.269], [10.06, 3.452, 3.698], [6.331, 2.766, 9.939], [9.344, 6.098, 3.234], [1.395, 1.644, 1.963], [9.34, 8.274, 5.281], [8.122, 0.664, 5.716], [2.725, 8.287, 2.948], [4.326, 5.994, 8.3], [7.394, 3.953, 2.421], [0.8, 8.247, 7.958], [3.986, 4.708, 6.234], [1.213, 4.723, 1.385], [5.151, 8.885, 2.855], [5.693, 2.585, 4.574], [6.716, 3.16, 6.724], [6.714, 5.736, 0.153], [9.073, 5.285, 6.062], [3.299, 5.598, 3.521], [2.3, 0.712, 7.404]], "Ti": [[9.766, 9.335, 2.703], [6.452, 8.028, 6.079]]}}, "run_times": ["a learned potential's quench at 7 K/ps in LAMMPS, 4 melts to a run, 4 runs (397 to 402 atoms): 5,019 to 5,116 s each on 4 vCPUs (AMD EPYC).", "a learned potential's quench of 6 small cells in LAMMPS (80 atoms): 327 s on 4 vCPUs (AMD EPYC).", "r²SCAN relaxation, 6 runs (77 to 80 atoms): 19 to 66 s each on 16 vCPUs (AMD EPYC, Intel Xeon).", "r²SCAN single point, 6 runs (77 to 80 atoms): 7 to 10 s each on 16 vCPUs (AMD EPYC, Intel Xeon).", "HSE06 single point, 6 runs (77 to 80 atoms): 15 to 30 s each on 16 vCPUs (AMD EPYC)."]}